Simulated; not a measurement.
{"material": "Pm-3m TiTc(100) on Pm-3m Mg₃NF₃(100)", "family": "metals on semiconductors and insulators", "design": {"substrate": "Mg3NF3", "film": "TiTc", "fit": 1}, "method": "One abrupt interface between two stoichiometric slabs in vacuum, at 0 K, with the film strained to the substrate. Indices are on the axes of each space group's standard setting. Each crystal was relaxed beforehand in r²SCAN+rVV10 in VASP. The learned potential PET-MAD ranked its faces and endings, and with D3 chose the arrangement, and but for magnetic metals and some other magnets set the film's thinning and inner displacements and each slab's far face, which DFT holds as they are. r²SCAN+rVV10 in our DFT code (PAW, 480 eV, dipole correction) relaxed up to 6 Å on each side of the interface, and the same atoms of each slab alone, for up to three pairs of endings. The values are those of the pair with the highest work of separation less the cost of its two cuts, which is the potential's less what the bare slabs gain in DFT. Band edges are those of the unstrained bulk crystals in HSE06, plus any spin–orbit shift from r²SCAN in VASP, lined up by the atoms' potentials in each slab's middle, and followed to the interface along any field there.", "check_against_measurements": {"summary": "The barriers were compared with published measurements on 249 pairs, whatever face was measured and with a pair's two barriers related by its measured gap, and were 0.45 eV off for electrons and 0.53 for holes (root mean square), with the largest misses on wide gaps. Their differences between two substrates under one metal beat predicting none, though for electrons only narrowly without the gaps of over 5 eV, but those between two metals on one substrate didn't: they were 0.44 eV off against 0.38, though 70% of those measured at 0.2 eV or more had the right sign. The works were compared with those of 62 pairs, mostly from liquid drops on ceramics or glass and then raised by 28% (the median by which the solid metals' calculated surface energies exceed their liquids' measured surface tensions), and were 0.76 J/m² too high on average, most of all on nitrides, SiC and diamond, and their differences were worse than predicting none (1.04 against 0.54 J/m²). The dipole is unchecked. Where two metals' barriers were calculated to differ by 0.65 eV or more, the measured difference was typically a third of that, so a ranking of metals is the calculation's, and may not hold in real contacts. The 25 electron barriers that were calculated at 0.6 eV or less, with 1.5 eV or more for holes, were 0.5 eV too low on average. About a fifth of the library was added after this comparison: most of its magnets, ordered alloys and semimetals, every crystal of over 24 atoms, and those with Pr, Nd or a noble gas. Eleven electron barriers with those metals, seven of them Cr's, were then 0.77 eV off, or 0.43 without Cr on BN, which was 2.2 eV too low. Three more were stopped unfinished.", "properties": {"electron barrier": {"bar": "missed, with an error in a change of substrate of 0.63 eV, against a bar of 0.40 and 1.31 for predicting no change", "least_change_taken_as_resolved": "0.65 eV"}, "hole barrier": {"bar": "missed, with an error in a change of substrate of 0.80 eV, against a bar of 0.40 and 1.71 for predicting no change", "least_change_taken_as_resolved": "0.8 eV"}}, "failed": {"a barrier's change between two metals on one substrate": "an error of 0.44 eV, against a bar of 0.40 and 0.38 for predicting no change", "work of separation": "an error in a change of 1.04 J/m², against a bar of 0.45 and 0.54 for predicting no change"}}, "known_limit": "Against measurements of liquid metals on crystals with a gap, this method's works of separation did worse than predicting no change. They are those of ideal, clean faces, and can be many times the measured ones, above all on diamond, SiC and nitrides.", "warnings": ["Nothing tests how far the two crystals would react in time, or whether this interface could be grown. Other faces, endings or oxygen contents can give very different values."], "substrate": {"formula": "Mg3NF3", "space_group": "Pm-3m", "lattice_lengths_A": [4.181, 4.181, 4.181], "face": "(100)", "cells_in_the_ending": 1, "outer_planes_before_relaxing": "Mg₂NF, MgF₂ at 2.1 Å", "on_the_relaxed_bare_face": "each element's outermost atom lies at a depth of 0.0 Å for F, 0.2 Å for Mg and 0.2 Å for N", "hse06_gap_eV": 5.48, "r2scan_rvv10_gap_without_spin_orbit_coupling_eV": 4.52, "spin_orbit_coupling_included": false, "bare_ionisation_energy_eV": 6.04, "bare_electron_affinity_eV": 0.56}, "film": {"formula": "TiTc", "space_group": "Pm-3m", "lattice_lengths_A": [3.088, 3.088, 3.088], "face": "(100)", "cells_in_the_ending": 1, "outer_planes_before_relaxing": "Tc, Ti at 1.5 Å", "on_the_relaxed_bare_face": "each element's outermost atom lies at a depth of 0.0 Å for Tc and 1.6 Å for Ti", "note": "The lattice lengths are the unstrained crystal's, and the bare levels the strained film's.", "bare_work_function_eV": 4.46}, "fit": "2 cells of TiTc(100) on 1 of Mg₃NF₃(100), with [01-1] along [010], in 17.5 Å² and 51 atoms; the film is strained by −4.3% and −4.3% in the plane and +3.1% along its normal", "values": {"electron_barrier_eV": 1.9, "hole_barrier_eV": 3.58, "work_of_separation_J_per_m2": 2.15, "shortest_distance_across_A": 2.13, "interface_dipole_eV": 2.01}, "standard_errors": {}, "definitions": {"electron_barrier_eV": "The substrate's conduction edge less the Fermi level.", "hole_barrier_eV": "The Fermi level less the substrate's valence edge.", "work_of_separation_J_per_m2": "The energy to part the interface into two relaxed slabs, with the film still strained.", "shortest_distance_across_A": "The shortest distance between an atom of the substrate and one of the film.", "interface_dipole_eV": "How far joining raises the film's levels against the substrate's, from where a common vacuum level puts them."}, "search": ["the learned potential PET-MAD, with D3's dispersion, relaxed 32 placings of 4 pairs of endings, and has a work of separation of 2.71 J/m² for this one", "Mg₃NF₃ ends, before relaxing and in one cell of its face, in Mg₂NF, MgF₂ at 2.1 Å", "TiTc ends, before relaxing and in one cell of its face, in Tc, Ti at 1.5 Å"], "other_endings": ["in the same DFT with TiTc ending in Ti, Tc at 1.5 Å, which ranks 0.19 J/m² behind: electron barrier 0.70 eV, hole barrier 4.78 eV, dipole +2.52 eV and work of separation 2.09 J/m², with a bare work function of 3.78 eV for TiTc and Ti–N nearest across (its joined cell's furthest atom, of Ti, moved 0.19 Å; less sure, for a field in a slab)", "in the same DFT with Mg₃NF₃ ending in MgF₂, Mg₂NF at 2.1 Å and TiTc ending in Ti, Tc at 1.5 Å, which ranks 0.90 J/m² behind: electron barrier 1.02 eV, hole barrier 4.46 eV, dipole +2.92 eV and work of separation 1.39 J/m², with a bare ionisation energy of 5.32 eV for Mg₃NF₃, a bare work function of 3.78 eV for TiTc and Ti–F nearest across (its joined cell's furthest atom, of Tc, moved 0.12 Å; less sure, for a field in a slab)"], "bonding": "shortest distance across 2.13 Å (Tc–N, the film's atom first); contacts within 1.17 times their covalent radii and 0.7 Å of both atoms' shortest: Tc–N 5.7 per nm² at 2.13 Å, Tc–Mg 22.9 per nm² at 3.02–3.23 Å", "structure": {"cell_A": [[4.181, 0.0, 0.0], [0.0, 4.181, 0.0], [0.0, 0.0, 46.08]], "symbols": "Mg F F Mg Mg N F Mg F F Mg Mg N F Mg F F Mg Mg N F Mg F F Mg Mg N F Mg F F Mg Mg N F Ti Tc Ti Tc Ti Tc Ti Tc Ti Tc Ti Tc Ti Tc Ti Tc", "substrate_atoms": 35, "positions_from_the_learned_potential_A": [[2.09, 2.09, 7.16], [2.08, 4.18, 7.09], [4.18, 2.09, 7.09], [4.18, 2.09, 9.18], [2.09, 4.18, 9.18], [2.09, 2.09, 9.21], [4.18, 4.18, 9.22], [2.09, 2.09, 11.3], [2.09, 4.18, 11.3], [4.18, 2.09, 11.3], [0.0, 2.09, 13.4], [2.09, 0.0, 13.4], [2.09, 2.09, 13.4], [0.0, 0.0, 13.4], [2.09, 2.09, 15.49], [2.09, 0.0, 15.49], [0.0, 2.09, 15.49], [0.0, 2.09, 17.58], [2.09, 0.0, 17.58], [2.09, 2.09, 17.58], [0.0, 0.0, 17.58], [2.09, 2.09, 19.67], [2.09, 0.0, 19.67], [0.0, 2.09, 19.67], [0.0, 2.09, 21.76], [2.09, 0.0, 21.76], [2.09, 2.09, 21.77], [0.0, 0.0, 21.79], [2.1, 2.09, 23.83], [2.09, 0.0, 23.89], [0.01, 2.09, 23.88], [0.01, 2.09, 26.01], [2.1, 0.0, 26.01], [2.1, 2.09, 25.92], [0.01, 0.0, 25.73], [0.03, 2.09, 38.99], [0.03, 4.18, 37.59], [0.03, 2.09, 35.98], [0.03, 4.18, 34.41], [0.03, 2.09, 32.83], [0.03, 0.0, 31.23], [0.02, 2.1, 29.66], [0.01, 4.18, 28.21], [2.12, 4.18, 38.99], [2.12, 2.09, 37.59], [2.12, 4.18, 35.98], [2.12, 2.09, 34.41], [2.12, 0.0, 32.83], [2.12, 2.09, 31.25], [2.11, 0.01, 29.66], [2.11, 2.1, 27.95]], "relaxed_positions_A": [[2.09, 2.09, 7.16], [2.08, 4.18, 7.09], [4.18, 2.09, 7.09], [4.18, 2.09, 9.18], [2.09, 4.18, 9.18], [2.09, 2.09, 9.21], [4.18, 4.18, 9.22], [2.09, 2.09, 11.3], [2.09, 4.18, 11.3], [4.18, 2.09, 11.3], [0.0, 2.09, 13.4], [2.09, 0.0, 13.4], [2.09, 2.09, 13.4], [0.0, 0.0, 13.4], [2.09, 2.09, 15.49], [2.09, 0.0, 15.49], [0.0, 2.09, 15.49], [0.0, 2.09, 17.58], [2.09, 0.0, 17.58], [2.09, 2.09, 17.58], [0.0, 0.0, 17.58], [2.09, 2.09, 19.67], [2.09, 0.0, 19.67], [0.0, 2.09, 19.67], [-0.0, 2.09, 21.77], [2.09, -0.0, 21.77], [2.09, 2.09, 21.77], [-0.0, -0.0, 21.77], [2.09, 2.09, 23.86], [2.07, -0.0, 23.88], [-0.01, 2.08, 23.88], [-0.0, 2.07, 26.02], [2.05, 0.0, 26.02], [2.07, 2.08, 25.96], [-0.02, -0.01, 25.76], [-0.04, 2.08, 39.21], [-0.04, 4.17, 37.81], [-0.04, 2.08, 36.2], [-0.04, 4.17, 34.63], [-0.03, 2.07, 33.03], [-0.05, -0.03, 31.39], [-0.01, 2.06, 29.83], [-0.19, 4.05, 28.34], [2.05, 4.17, 39.21], [2.05, 2.08, 37.81], [2.05, 4.17, 36.2], [2.05, 2.08, 34.63], [2.05, -0.01, 33.03], [2.06, 2.08, 31.44], [2.04, 0.0, 29.83], [2.18, 2.16, 28.08]], "largest_force_eV_per_A": 0.076}, "run_times": ["structure search with the learned potential PET-MAD and D3 (51 atoms): 110 s on 16 vCPUs (AMD EPYC).", "r²SCAN+rVV10 potentials and edges of a bulk crystal in our DFT code (7 atoms): 17 s on 16 vCPUs (Intel Xeon).", "HSE06 band edges of a bulk crystal in our DFT code (7 atoms): 4 s on 16 vCPUs (Intel Xeon).", "r²SCAN+rVV10 relaxation of a slab in our DFT code, 5 runs (16 to 51 atoms): 22 to 319 s each on 16 vCPUs (AMD EPYC, Intel Xeon).", "r²SCAN+rVV10 single point of a slab in our DFT code, 6 runs (16 to 51 atoms): 19 to 121 s each on 16 vCPUs (AMD EPYC, Intel Xeon).", "r²SCAN+rVV10 relaxation of a slab in our DFT code, 2 runs (16 to 51 atoms): 83 to 1,056 s each on 16 vCPUs (Intel Xeon).", "r²SCAN+rVV10 single point of a slab in our DFT code (51 atoms): 718 s on 16 vCPUs (Intel Xeon)."]}